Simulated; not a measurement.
{"material": "I-42m Zr₃GeO₈(001) on P-3m1 CaZn₂As₂(0001)", "family": "junctions of semiconductors and insulators", "design": {"substrate": "CaZn2As2", "film": "Zr3GeO8", "fit": 1}, "method": "One abrupt interface between two stoichiometric slabs in vacuum, at 0 K, with the film strained to the substrate. Indices are on the axes of each space group's standard setting. Each crystal was relaxed beforehand in r²SCAN+rVV10 in VASP. The learned potential PET-MAD ranked its faces and endings, and with D3 chose the arrangement, and but for magnetic metals and some other magnets set the film's thinning and inner displacements and each slab's far face, which DFT holds as they are. r²SCAN+rVV10 in our DFT code (PAW, 480 eV, dipole correction) relaxed up to 6 Å on each side of the interface, and the same atoms of each slab alone, for up to three pairs of endings. The values are those of the pair with the highest work of separation less the cost of its two cuts, which is the potential's less what the bare slabs gain in DFT. Band edges are those of the unstrained bulk crystals in HSE06, plus any spin–orbit shift from r²SCAN in VASP, lined up by the atoms' potentials in each slab's middle, and followed to the interface along any field there.", "check_against_measurements": {"summary": "The valence offsets were compared with published measurements on 103 pairs, whatever face was measured, and the conduction offsets on 40, many of them derived from measured gaps. They were 0.91 and 0.93 eV off (root mean square). Half of the valence offsets were within 0.38 eV, but 19 missed by over 1 eV, and the worst by 3.9 eV. Sorted afterwards, those with a face that is said to be made neutral by a partly filled plane, or with a warning of a field, did no better than predicting no change, and those with a gap of over 6 eV were about 1.2 eV off. The work and the dipole are unchecked. About a fifth of the library was added after this comparison: most of its magnets, ordered alloys and semimetals, every crystal of over 24 atoms, and those with Pr, Nd or a noble gas.", "properties": {"valence offset": {"bar": "missed, with a mean error in a change of 0.92 eV, against a bar of 0.35 and 1.76 for predicting no change", "least_change_taken_as_resolved": "0.95 eV"}, "conduction offset": {"bar": "missed, with a mean error in a change of 0.70 eV, against a bar of 0.35 and 1.42 for predicting no change", "least_change_taken_as_resolved": "0.95 eV"}}}, "known_limit": "Our DFT code often warns that a k-mesh, which is shifted off Γ, lacks the crystal's symmetry. For 107 bulk crystals with that warning, the HSE06 gaps were within 0.1 eV of VASP's. Its effect on the slabs is untested.", "warnings": ["Nothing tests how far the two crystals would react in time, or whether this interface could be grown. Other faces, endings or oxygen contents can give very different values."], "caution": "Some of these results are doubtful; see the notes after them.", "substrate": {"formula": "CaZn2As2", "space_group": "P-3m1", "lattice_lengths_A": [4.134, 4.134, 6.963], "face": "(0001)", "cells_in_the_ending": 1, "outer_planes_before_relaxing": "Zn, As at 0.8 Å, Ca at 2.6 Å", "on_the_relaxed_bare_face": "each element's outermost atom lies at a depth of 0.0 Å for Zn, 0.4 Å for As and 2.3 Å for Ca", "hse06_gap_eV": 1.21, "r2scan_rvv10_gap_without_spin_orbit_coupling_eV": 0.89, "spin_orbit_coupling_included": true, "bare_ionisation_energy_eV": 4.57, "bare_electron_affinity_eV": 3.36}, "film": {"formula": "Zr3GeO8", "space_group": "I-42m", "lattice_lengths_A": [5.009, 5.009, 10.454], "face": "(001)", "cells_in_the_ending": 1, "outer_planes_before_relaxing": "O₂, ZrGe at 0.9 Å, O₂ at 1.9 Å, O₂ at 2.6 Å", "on_the_relaxed_bare_face": "each element's outermost atom lies at a depth of 0.0 Å for O, 0.8 Å for Ge and 1.0 Å for Zr", "note": "The lattice lengths are the unstrained crystal's, and the bare levels the strained film's.", "hse06_gap_eV": 5.72, "r2scan_rvv10_gap_without_spin_orbit_coupling_eV": 4.58, "spin_orbit_coupling_included": true, "bare_ionisation_energy_eV": 8.76, "bare_electron_affinity_eV": 3.05}, "fit": "3 cells of Zr₃GeO₈(001) on 5 of CaZn₂As₂(0001), with [1-10] along [1-100], in 74.0 Å² and 244 atoms; the film is strained by +1.1% and −2.7% in the plane and +0.8% along its normal", "values": {"valence_offset_eV": -4.95, "conduction_offset_eV": -0.45, "work_of_separation_J_per_m2": 0.51, "shortest_distance_across_A": 2.17, "interface_dipole_eV": -0.76, "alignment": "staggered (type II), with the lower conduction edge in Zr₃GeO₈ and the higher valence edge in CaZn₂As₂"}, "standard_errors": {"valence_offset_eV": 0.08, "conduction_offset_eV": 0.08, "interface_dipole_eV": 0.08}, "definitions": {"valence_offset_eV": "The film's valence edge less the substrate's.", "conduction_offset_eV": "The film's conduction edge less the substrate's.", "work_of_separation_J_per_m2": "The energy to part the interface into two relaxed slabs, with the film still strained.", "shortest_distance_across_A": "The shortest distance between an atom of the substrate and one of the film.", "interface_dipole_eV": "How far joining raises the film's levels against the substrate's, from where a common vacuum level puts them.", "standard_errors": "Rough allowances for tied endings, a field in a slab, charge in r²SCAN's bands or a semimetal's gap on the k-mesh. They aren't statistical, and leave out the method's own error."}, "search": ["the learned potential PET-MAD, with D3's dispersion, relaxed 32 placings of 2 pairs of endings, and has a work of separation of 0.67 J/m² for this one", "CaZn₂As₂ ends, before relaxing and in one cell of its face, in Zn, As at 0.8 Å, Ca at 2.6 Å", "Zr₃GeO₈ ends, before relaxing and in one cell of its face, in O₂, ZrGe at 0.9 Å, O₂ at 1.9 Å, O₂ at 2.6 Å"], "other_endings": ["in the same DFT with Zr₃GeO₈ ending in O₂, Zr₂ at 1.0 Å, O₂ at 1.9 Å, O₂ at 2.6 Å, which ranks 0.02 J/m² behind: valence offset −4.38 eV, conduction offset +0.12 eV, dipole −0.49 eV and work of separation 0.79 J/m², with a bare ionisation energy of 8.46 eV for Zr₃GeO₈ and O–Zn nearest across (its joined cell's furthest atom, of O, moved 0.87 Å; less sure, for a field in a slab)"], "bonding": "shortest distance across 2.17 Å (O–Zn, the film's atom first); contacts within 1.17 times their covalent radii and 0.7 Å of both atoms' shortest: O–Zn 2.7 per nm² at 2.17–2.19 Å, Zr–Zn 1.4 per nm² at 3.45 Å", "structure": {"cell_A": [[0.0, 7.16, 0.0], [-10.334, -3.58, 0.0], [0.0, 0.0, 61.44]], "symbols": "Zn As Ca As Zn Zn As Ca As Zn Zn As Ca As Zn Zn As Ca As Zn Zn As Ca As Zn Zn As Ca As Zn Zn As Ca As Zn Zn As Ca As Zn Zn As Ca As Zn Zn As Ca As Zn Zn As Ca As Zn Zn As Ca As Zn Zn As Ca As Zn Zn As Ca As Zn Zn As Ca As Zn Zn As Ca As Zn Zn As Ca As Zn Zn As Ca As Zn Zn As Ca As Zn Zn As Ca As Zn O O Zr Zr O O O O Zr Ge O O O O Zr Zr O O O O Zr Ge O O O O Zr Zr O O O O Zr Ge O O O O Zr Zr O O O O Zr Ge O O O O Zr Zr O O O O Zr Ge O O O O Zr Zr O O O O Zr Ge O O O O Zr Zr O O O O Zr Ge O O O O Zr Zr O O O O Zr Ge O O O O Zr Zr O O O O Zr Ge O O O O Zr Zr O O O O Zr Ge O O O O Zr Zr O O O O Zr Ge O O O O Zr Zr O O O O Zr Ge O O", "substrate_atoms": 100, "positions_from_the_learned_potential_A": [[-6.2, 1.19, 6.68], [-8.27, 2.39, 7.05], [-8.26, 0.0, 8.99], [-6.2, 1.19, 10.79], [-8.27, 2.39, 11.56], [-6.2, 1.19, 13.37], [-8.27, 2.39, 14.15], [-8.27, -0.0, 15.95], [-6.2, 1.19, 17.75], [-8.27, 2.39, 18.52], [-6.2, 1.19, 20.34], [-8.27, 2.39, 21.11], [-8.27, -0.0, 22.91], [-6.2, 1.19, 24.71], [-8.27, 2.39, 25.49], [-6.2, 1.19, 27.3], [-8.28, 2.38, 28.05], [-8.29, 0.01, 29.93], [-6.24, 1.19, 31.59], [-8.36, 2.41, 32.33], [-2.07, 1.19, 6.68], [-4.14, 2.39, 7.05], [-4.13, 0.0, 8.99], [-2.07, 1.19, 10.79], [-4.13, 2.39, 11.56], [-2.07, 1.19, 13.37], [-4.13, 2.39, 14.15], [-4.13, -0.0, 15.95], [-2.07, 1.19, 17.75], [-4.13, 2.39, 18.52], [-2.07, 1.19, 20.34], [-4.13, 2.39, 21.11], [-4.13, -0.0, 22.91], [-2.07, 1.19, 24.71], [-4.13, 2.39, 25.49], [-2.07, 1.19, 27.3], [-4.13, 2.39, 28.04], [-4.13, -0.03, 29.86], [-2.03, 1.2, 31.62], [-4.14, 2.35, 32.0], [-4.13, 4.77, 6.68], [-6.2, -1.19, 7.05], [-6.2, 3.58, 8.99], [-4.13, 4.77, 10.79], [-6.2, -1.19, 11.56], [-4.13, 4.77, 13.37], [-6.2, -1.19, 14.15], [-6.2, 3.58, 15.95], [-4.13, 4.77, 17.75], [-6.2, -1.19, 18.52], [-4.13, 4.77, 20.34], [-6.2, -1.19, 21.11], [-6.2, 3.58, 22.91], [-4.13, 4.77, 24.71], [-6.2, -1.19, 25.49], [-4.13, 4.77, 27.3], [-6.21, -1.19, 28.04], [-6.22, 3.6, 29.87], [-4.13, 4.73, 31.63], [-6.07, -1.14, 32.33], [-8.27, -2.39, 6.68], [-0.0, 2.39, 7.05], [-10.33, -3.57, 8.99], [-8.27, -2.39, 10.79], [0.0, 2.39, 11.56], [-8.27, -2.39, 13.37], [0.0, 2.39, 14.15], [0.0, 0.0, 15.95], [-8.27, -2.39, 17.75], [0.0, 2.39, 18.52], [-8.27, -2.39, 20.34], [0.0, 2.39, 21.11], [0.0, 0.0, 22.91], [-8.27, -2.39, 24.71], [0.0, 2.39, 25.49], [-8.27, -2.39, 27.3], [-10.33, -1.2, 28.05], [-10.31, -3.56, 29.94], [-8.15, -2.35, 31.79], [-10.22, -1.17, 32.33], [-10.33, 1.19, 6.68], [-2.07, 5.97, 7.05], [-2.06, 3.58, 8.99], [-0.0, 4.77, 10.79], [-2.07, 5.97, 11.56], [0.0, 4.77, 13.37], [-2.07, 5.97, 14.15], [-2.07, 3.58, 15.95], [0.0, 4.77, 17.75], [-2.07, 5.97, 18.52], [0.0, 4.77, 20.34], [-2.07, 5.97, 21.11], [-2.07, 3.58, 22.91], [0.0, 4.77, 24.71], [-2.07, 5.97, 25.49], [0.0, 4.77, 27.3], [-2.06, 5.97, 28.04], [-2.04, 3.6, 29.88], [-0.1, 4.81, 31.79], [-2.18, 6.02, 32.33], [-0.61, 0.66, 54.76], [-0.6, 4.49, 54.76], [-9.22, -2.79, 53.76], [-2.33, 0.79, 53.76], [-1.99, 2.58, 52.88], [-9.55, -1.0, 52.88], [-0.61, 0.54, 52.05], [-0.6, 4.61, 52.05], [-0.6, 2.58, 51.15], [-0.6, 6.16, 51.18], [-8.97, -1.01, 50.22], [-2.57, 2.59, 50.22], [-0.6, 3.98, 49.48], [-0.61, 1.18, 49.48], [-2.32, 0.79, 48.48], [-9.21, -2.79, 48.5], [-8.86, -1.01, 47.56], [-2.69, 2.59, 47.56], [-0.6, 4.12, 46.82], [-0.61, 1.04, 46.82], [-0.6, 6.16, 45.87], [-0.6, 2.58, 45.92], [-2.06, 2.57, 44.93], [-9.48, -0.99, 44.94], [-0.6, 0.4, 44.21], [-0.61, 4.76, 44.21], [-9.21, -2.79, 43.22], [-2.32, 0.79, 43.23], [-1.97, 2.57, 42.29], [-9.58, -0.99, 42.29], [-0.6, 0.54, 41.55], [-0.61, 4.62, 41.55], [-0.6, 2.58, 40.6], [-0.6, 6.16, 40.65], [-8.95, -0.98, 39.64], [-2.58, 2.6, 39.67], [-0.6, 3.97, 38.92], [-0.6, 1.19, 38.88], [-2.31, 0.7, 37.96], [-9.23, -2.88, 37.95], [-8.93, -1.08, 37.0], [-2.69, 2.51, 37.08], [-0.65, 4.08, 36.16], [-0.68, 0.91, 36.11], [-0.59, 6.04, 35.37], [-0.74, 2.5, 35.3], [-2.29, 2.58, 34.49], [-9.55, -1.08, 34.4], [-7.49, 0.66, 54.76], [-7.49, 4.49, 54.76], [-5.77, 0.79, 53.76], [-9.22, 0.79, 53.76], [-8.88, 2.58, 52.88], [-6.1, 2.58, 52.88], [-7.5, 0.54, 52.05], [-7.49, -2.55, 52.05], [-7.49, 2.58, 51.15], [-7.49, -1.0, 51.18], [-5.52, 2.57, 50.22], [-9.46, 2.59, 50.22], [-7.49, 3.98, 49.48], [-7.5, 1.18, 49.48], [-9.21, 0.79, 48.48], [-5.77, 0.79, 48.5], [-5.41, 2.57, 47.56], [-9.58, 2.59, 47.56], [-7.49, 4.12, 46.82], [-7.5, 1.04, 46.82], [-7.49, -1.0, 45.87], [-7.49, 2.58, 45.92], [-8.95, 2.57, 44.93], [-6.03, 2.59, 44.94], [-7.49, 0.4, 44.21], [-7.5, -2.4, 44.21], [-5.77, 0.79, 43.22], [-9.21, 0.79, 43.23], [-8.86, 2.57, 42.29], [-6.13, 2.59, 42.29], [-7.49, 0.54, 41.55], [-7.5, -2.54, 41.55], [-7.49, 2.58, 40.6], [-7.49, -1.0, 40.65], [-5.51, 2.61, 39.67], [-9.48, 2.59, 39.64], [-7.51, 3.97, 38.91], [-7.49, 1.19, 38.88], [-9.2, 0.71, 37.96], [-5.79, 0.69, 37.95], [-5.47, 2.52, 37.07], [-9.57, 2.5, 37.01], [-7.54, 4.08, 36.15], [-7.51, 0.91, 36.11], [-7.59, -1.12, 35.37], [-7.44, 2.5, 35.29], [-8.97, 2.49, 34.4], [-5.88, 2.57, 34.48], [-4.05, 4.24, 54.76], [-4.05, 0.91, 54.76], [-2.33, 4.37, 53.76], [-5.77, 4.37, 53.76], [-5.44, -1.0, 52.88], [-2.66, 6.16, 52.88], [-4.05, 4.12, 52.05], [-4.05, 1.03, 52.05], [-4.05, -1.0, 51.15], [-4.05, 2.58, 51.18], [-2.08, 6.15, 50.22], [-6.01, -0.99, 50.22], [-4.04, 0.4, 49.48], [-4.05, 4.76, 49.48], [-5.77, 4.37, 48.48], [-2.32, 4.37, 48.5], [-1.97, 6.15, 47.56], [-6.13, -0.99, 47.56], [-4.04, 0.54, 46.82], [-4.06, 4.62, 46.82], [-4.05, 2.58, 45.87], [-4.05, -1.0, 45.92], [-5.51, -1.01, 44.93], [-2.59, 6.17, 44.94], [-4.04, 3.98, 44.21], [-4.05, 1.18, 44.21], [-2.32, 4.37, 43.22], [-5.77, 4.37, 43.23], [-5.41, -1.01, 42.29], [-2.69, 6.16, 42.29], [-4.04, 4.12, 41.55], [-4.06, 1.04, 41.55], [-4.05, -1.0, 40.6], [-4.05, 2.58, 40.65], [-2.06, 6.18, 39.64], [-6.04, -0.99, 39.64], [-4.05, 0.39, 38.9], [-4.05, 4.77, 38.9], [-5.77, 4.31, 37.98], [-2.33, 4.31, 37.98], [-1.99, 6.08, 37.01], [-6.19, -1.08, 37.02], [-4.1, 0.48, 36.13], [-4.1, 4.56, 36.15], [-4.08, 2.54, 35.44], [-4.1, -1.06, 35.23], [-5.69, -1.06, 34.42], [-2.5, 6.1, 34.42]], "relaxed_positions_A": [[-6.2, 1.19, 6.68], [-8.27, 2.39, 7.05], [-8.26, 0.0, 8.99], [-6.2, 1.19, 10.79], [-8.27, 2.39, 11.56], [-6.2, 1.19, 13.37], [-8.27, 2.39, 14.15], [-8.27, 0.0, 15.95], [-6.2, 1.19, 17.75], [-8.27, 2.39, 18.52], [-6.2, 1.19, 20.34], [-8.27, 2.39, 21.11], [-8.27, 0.0, 22.91], [-6.2, 1.19, 24.71], [-8.27, 2.39, 25.49], [-6.2, 1.19, 27.3], [-8.27, 2.38, 28.07], [-8.27, -0.02, 29.88], [-6.25, 1.16, 31.7], [-8.36, 2.38, 32.28], [-2.07, 1.19, 6.68], [-4.14, 2.39, 7.05], [-4.13, 0.0, 8.99], [-2.07, 1.19, 10.79], [-4.13, 2.39, 11.56], [-2.07, 1.19, 13.37], [-4.13, 2.39, 14.15], [-4.13, 0.0, 15.95], [-2.07, 1.19, 17.75], [-4.13, 2.39, 18.52], [-2.07, 1.19, 20.34], [-4.13, 2.39, 21.11], [-4.13, 0.0, 22.91], [-2.07, 1.19, 24.71], [-4.13, 2.39, 25.49], [-2.07, 1.19, 27.3], [-4.13, 2.38, 28.07], [-4.13, -0.05, 29.85], [-2.01, 1.17, 31.7], [-4.13, 2.3, 32.01], [-4.13, 4.77, 6.68], [-6.2, -1.19, 7.05], [-6.2, 3.58, 8.99], [-4.13, 4.77, 10.79], [-6.2, -1.19, 11.56], [-4.13, 4.77, 13.37], [-6.2, -1.19, 14.15], [-6.2, 3.58, 15.95], [-4.13, 4.77, 17.75], [-6.2, -1.19, 18.52], [-4.13, 4.77, 20.34], [-6.2, -1.19, 21.11], [-6.2, 3.58, 22.91], [-4.13, 4.77, 24.71], [-6.2, -1.19, 25.49], [-4.13, 4.77, 27.3], [-6.2, -1.2, 28.06], [-6.22, 3.58, 29.85], [-4.12, 4.69, 31.74], [-6.09, -1.19, 32.31], [-8.27, -2.39, 6.68], [-0.0, 2.39, 7.05], [-10.33, -3.57, 8.99], [-8.27, -2.39, 10.79], [0.0, 2.39, 11.56], [-8.27, -2.39, 13.37], [0.0, 2.39, 14.15], [0.0, 0.0, 15.95], [-8.27, -2.39, 17.75], [0.0, 2.39, 18.52], [-8.27, -2.39, 20.34], [0.0, 2.39, 21.11], [0.0, 0.0, 22.91], [-8.27, -2.39, 24.71], [0.0, 2.39, 25.49], [-8.27, -2.39, 27.3], [-10.33, -1.2, 28.07], [-10.33, -3.6, 29.88], [-8.16, -2.4, 31.8], [-10.23, -1.21, 32.26], [-10.33, 1.19, 6.68], [-2.07, 5.97, 7.05], [-2.06, 3.58, 8.99], [-0.0, 4.77, 10.79], [-2.07, 5.97, 11.56], [0.0, 4.77, 13.37], [-2.07, 5.97, 14.15], [-2.07, 3.58, 15.95], [0.0, 4.77, 17.75], [-2.07, 5.97, 18.52], [0.0, 4.77, 20.34], [-2.07, 5.97, 21.11], [-2.07, 3.58, 22.91], [0.0, 4.77, 24.71], [-2.07, 5.97, 25.49], [0.0, 4.77, 27.3], [-2.06, 5.96, 28.06], [-2.04, 3.58, 29.85], [-0.08, 4.76, 31.82], [-2.15, 5.97, 32.32], [-0.64, 0.69, 54.78], [-0.64, 4.52, 54.78], [-9.25, -2.77, 53.78], [-2.36, 0.81, 53.77], [-2.02, 2.61, 52.9], [-9.58, -0.98, 52.9], [-0.64, 0.57, 52.07], [-0.63, 4.64, 52.07], [-0.63, 2.6, 51.17], [-0.63, 6.18, 51.2], [-9.0, -0.98, 50.23], [-2.6, 2.61, 50.23], [-0.63, 4.01, 49.5], [-0.64, 1.21, 49.5], [-2.36, 0.82, 48.5], [-9.24, -2.76, 48.51], [-8.89, -0.98, 47.58], [-2.72, 2.61, 47.58], [-0.63, 4.14, 46.84], [-0.64, 1.07, 46.84], [-0.63, 6.18, 45.89], [-0.63, 2.6, 45.94], [-2.09, 2.6, 44.95], [-9.51, -0.96, 44.95], [-0.63, 0.43, 44.23], [-0.64, 4.79, 44.23], [-9.24, -2.76, 43.23], [-2.35, 0.81, 43.25], [-2.0, 2.6, 42.31], [-9.61, -0.97, 42.31], [-0.63, 0.56, 41.57], [-0.64, 4.65, 41.57], [-0.63, 2.6, 40.62], [-0.63, 6.18, 40.67], [-8.99, -0.97, 39.69], [-2.61, 2.6, 39.71], [-0.63, 4.01, 38.94], [-0.63, 1.21, 38.92], [-2.35, 0.78, 37.96], [-9.24, -2.79, 37.96], [-8.9, -1.0, 37.07], [-2.73, 2.59, 37.12], [-0.63, 4.15, 36.21], [-0.66, 1.02, 36.16], [-0.59, 6.14, 35.38], [-0.7, 2.6, 35.29], [-2.27, 2.69, 34.53], [-9.48, -1.0, 34.45], [-7.53, 0.69, 54.78], [-7.52, 4.52, 54.78], [-5.8, 0.81, 53.78], [-9.25, 0.81, 53.77], [-8.91, 2.61, 52.9], [-6.14, 2.6, 52.9], [-7.53, 0.57, 52.07], [-7.52, -2.52, 52.07], [-7.52, 2.6, 51.17], [-7.52, -0.98, 51.2], [-5.55, 2.6, 50.23], [-9.49, 2.61, 50.23], [-7.52, 4.01, 49.5], [-7.53, 1.21, 49.5], [-9.24, 0.82, 48.5], [-5.8, 0.81, 48.51], [-5.44, 2.6, 47.58], [-9.61, 2.61, 47.58], [-7.52, 4.14, 46.84], [-7.53, 1.07, 46.84], [-7.52, -0.98, 45.89], [-7.52, 2.6, 45.94], [-8.98, 2.6, 44.95], [-6.06, 2.62, 44.95], [-7.52, 0.43, 44.23], [-7.53, -2.37, 44.23], [-5.8, 0.82, 43.23], [-9.24, 0.81, 43.25], [-8.89, 2.6, 42.31], [-6.16, 2.61, 42.31], [-7.52, 0.56, 41.57], [-7.53, -2.51, 41.57], [-7.52, 2.6, 40.62], [-7.52, -0.98, 40.67], [-5.55, 2.61, 39.71], [-9.5, 2.61, 39.69], [-7.53, 4.0, 38.94], [-7.52, 1.21, 38.92], [-9.25, 0.79, 37.97], [-5.81, 0.78, 37.96], [-5.44, 2.59, 37.12], [-9.6, 2.58, 37.06], [-7.55, 4.15, 36.21], [-7.51, 1.02, 36.16], [-7.58, -1.02, 35.38], [-7.47, 2.6, 35.28], [-9.03, 2.57, 34.45], [-5.89, 2.69, 34.53], [-4.08, 4.27, 54.78], [-4.08, 0.94, 54.78], [-2.36, 4.39, 53.78], [-5.8, 4.39, 53.77], [-5.47, -0.97, 52.9], [-2.69, 6.18, 52.9], [-4.08, 4.15, 52.07], [-4.08, 1.06, 52.07], [-4.08, -0.98, 51.17], [-4.08, 2.6, 51.2], [-2.11, 6.18, 50.23], [-6.05, -0.97, 50.23], [-4.07, 0.43, 49.5], [-4.08, 4.79, 49.5], [-5.8, 4.4, 48.5], [-2.35, 4.39, 48.51], [-2.0, 6.18, 47.58], [-6.16, -0.97, 47.58], [-4.07, 0.56, 46.84], [-4.09, 4.65, 46.84], [-4.08, 2.6, 45.89], [-4.08, -0.98, 45.94], [-5.54, -0.98, 44.95], [-2.62, 6.2, 44.95], [-4.07, 4.01, 44.23], [-4.08, 1.21, 44.23], [-2.36, 4.4, 43.23], [-5.8, 4.39, 43.25], [-5.44, -0.98, 42.31], [-2.72, 6.19, 42.31], [-4.07, 4.14, 41.57], [-4.09, 1.07, 41.57], [-4.08, -0.98, 40.62], [-4.08, 2.6, 40.67], [-2.1, 6.19, 39.69], [-6.06, -0.98, 39.69], [-4.08, 0.41, 38.92], [-4.08, 4.79, 38.94], [-5.8, 4.39, 37.98], [-2.35, 4.39, 37.98], [-1.97, 6.16, 37.06], [-6.2, -1.0, 37.07], [-4.09, 0.55, 36.15], [-4.09, 4.65, 36.2], [-4.08, 2.63, 35.44], [-4.09, -1.0, 35.23], [-5.7, -1.01, 34.46], [-2.48, 6.15, 34.46]], "largest_force_eV_per_A": 0.059}, "notes_on_the_results": {"warnings": ["The slab of Zr₃GeO₈ carries a field, by which its levels are put 0.50 eV lower at the interface than in its middle. The values are less sure for that."]}, "run_times": ["structure search with the learned potential PET-MAD and D3 (244 atoms): 688 s on 16 vCPUs (AMD EPYC).", "r²SCAN+rVV10 potentials and edges of a bulk crystal in our DFT code, 2 runs (5 to 12 atoms): 8 to 9 s each on 16 vCPUs (Intel Xeon).", "HSE06 band edges of a bulk crystal in our DFT code, 2 runs (5 to 12 atoms): 12 to 13 s each on 16 vCPUs (AMD EPYC, Intel Xeon).", "r²SCAN+rVV10 relaxation of a slab in our DFT code, 5 runs (100 to 244 atoms): 93 to 2,033 s each on 16 vCPUs (AMD EPYC).", "r²SCAN+rVV10 single point of a slab in our DFT code, 5 runs (100 to 244 atoms): 82 to 509 s each on 16 vCPUs (AMD EPYC, Intel Xeon)."]}